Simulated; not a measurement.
{"formula": "Ca(OH)Cl·4H2O", "space_group": "P-1", "property": "orbital make-up of the electronic states", "method": {"name": "r²SCAN+rVV10, with Löwdin's projections of the states", "program": "our DFT code", "known_error": "In our tests on 61 crystals, our DFT code and VASP agreed within 0.05 eV on a centre and 1 point on a share nine times in ten, but another choice of orbitals often changes a share by 10 to 60% of itself, and typically moves a centre by 0.1 eV, or by 0.3 for an early metal's d and 0.7 for a metal's p."}, "notes": ["Our DFT code projects the states on free atoms' orbitals, made orthogonal by Löwdin's method, and our own script averages over energy, so counts and shares are approximate.", "A shell's centre is the mean energy of the middle 80% of its filled states, over all its element's atoms, and its marks are the means around their 10% and 90% points. Its count includes its share of the bonds, so a formally empty shell has one too.", "What a shell has below the lowest energy that is counted, as in the 2s bands of N, O and F, is left out, so its count can be short.", "Energies are from the valence-band top, and states are counted down to −12 eV. A shell may have gaps between its marks, so its centre is a mean and needn't be a level. Weight in a distant band can pull a mark far out, and the centre too.", "The shares of the highest filled and the lowest empty state are means over any states that are degenerate with them. Those within 0.3 eV can differ, since a flatter band nearby can outweigh that state.", "The empty d shell of Ca is projected on for the shares, and not for the counts.", "The d shell of Ca is wide enough to take in part of the neighbours' states, so its weight in the filled states can be too high.", "The remaining notes are on the crystal's structure and ground state.", "The gap in r²SCAN+rVV10 is typically 20 to 30% too narrow, by our tests."], "caution": "Some of these results are doubtful; see the notes after them.", "structure": {"cell": {"a": 5.604, "b": 7.389, "c": 7.394, "alpha": 86.84, "beta": 71.74, "gamma": 85.98}, "sites": [["Ca", "2i", 0.1705, 0.476, 0.213], ["O", "2i", 0.125, 0.6593, 0.925], ["O", "2i", 0.1676, 0.657, 0.5032], ["O", "2i", 0.1915, 0.3062, 0.6964], ["O", "2i", 0.4553, 0.3096, 0.3463], ["O", "2i", 0.4618, 0.3362, 0.9209], ["H", "2i", 0.0557, 0.7843, 0.9341], ["H", "2i", 0.1161, 0.1878, 0.7234], ["H", "2i", 0.1279, 0.7818, 0.4681], ["H", "2i", 0.2968, 0.3085, 0.5555], ["H", "2i", 0.2932, 0.6676, 0.8217], ["H", "2i", 0.3149, 0.6678, 0.5493], ["H", "2i", 0.3639, 0.3238, 0.8305], ["H", "2i", 0.4315, 0.1854, 0.3221], ["H", "2i", 0.463, 0.7858, 0.0703], ["Cl", "2i", 0.1637, 0.0072, 0.2129]], "relaxed_in": "r²SCAN+rVV10", "starting_structure": "a guess, made by putting other elements into another crystal's structure, and relaxing or resizing it with learned potentials"}, "values": {"filled_shells": {"O 2p": {"electrons_per_atom": 5.1, "centre_eV": -3.35, "lower_mark_eV": -7.1, "upper_mark_eV": -0.6}, "H 1s": {"electrons_per_atom": 0.4, "centre_eV": -6.29, "lower_mark_eV": -7.5, "upper_mark_eV": -3.5}, "Cl 3p": {"electrons_per_atom": 5.7, "centre_eV": -0.45, "lower_mark_eV": -1.5, "upper_mark_eV": -0.1}}, "shares_within_0.3_eV_of_the_valence_band_top_percent": {"Cl 3p": 77, "O 2p": 21, "H 1s": 1, "Ca 3d": 1, "the rest": 1}, "shares_within_0.3_eV_of_the_conduction_band_bottom_percent": {"H 1s": 43, "O 2p": 5, "Cl 3p": 1, "the rest": 51}, "shares_of_the_highest_filled_state_percent": {"Cl 3p": 90, "O 2p": 9}, "shares_of_the_lowest_empty_state_percent": {"H 1s": 43, "O 2p": 3, "the rest": 54}}, "ground_state": {"method": "r²SCAN+rVV10", "program": "our DFT code", "energy_above_hull_meV_per_atom": 0, "magnetic_order": "none"}, "notes_on_the_results": {"notes": ["The rest of the states lies in shells that aren't named, such as most elements' outer s, or in no orbital, as between the atoms. At the conduction-band bottom it is so large that the named shells are a poor description. Most metals' empty p shells aren't projected on, so their neighbours' counts and shares take in part of that weight."]}, "run_times": {"this_property": ["Our DFT code, r²SCAN+rVV10 single point with density of states, 2 runs (32 atoms, 80 k-points, 704-point k-mesh for the density of states): 58 to 74 s each on 16 vCPUs (Intel Xeon).", "Of these, the runs added for the analysis of the shells (methods run: r²SCAN+rVV10) used 20 vCPU-minutes.", "Of these, the runs added for the analysis of the band edges (methods run: r²SCAN+rVV10) used 15 vCPU-minutes.", "A calculation may also rest on runs that weren't added for it."]}}